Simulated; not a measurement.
{"formula": "NaBiGeO4", "space_group": "Pnma", "property": "Bader charges", "method": {"name": "r²SCAN, with Bader's analysis of the density", "program": "our DFT code", "known_error": "In our tests on over 100 crystals, our DFT code's and VASP's mean charges of an element differed by 0.01 e in the median, and by about 0.3 e at most, in perchlorates, where our DFT code's match a calculation with all the electrons."}, "notes": ["A Bader charge is not an oxidation state: in a salt it's usually smaller, and in an alloy it also counts how the atoms share the space.", "Our own script averages the atoms' charges, and gives any maximum of the density on a bond between two like atoms of a non-metal or metalloid to those atoms.", "The values leave out spin–orbit coupling.", "The remaining notes are on the crystal's structure and ground state.", "With spin–orbit coupling a gap in r²SCAN is usually too narrow, so it needn't be nearer the real one than the gap without."], "values": {"mean_charges_e": {"Na": 0.88, "Bi": 2.01, "Ge": 2.38, "O": -1.32}, "mean_basin_volumes_Å3": {"Na": 8.3, "Bi": 19.2, "Ge": 8.4, "O": 16.6}}, "structure": {"cell": {"a": 11.226, "b": 6.966, "c": 5.238}, "sites": [["Na", "4a", 0, 0, 0], ["Bi", "4c", 0.2223, 0.25, 0.4823], ["Ge", "4c", 0.4067, 0.25, 0.9277], ["O", "4c", 0.0491, 0.25, 0.7105], ["O", "4c", 0.4088, 0.25, 0.2573], ["O", "8d", 0.1749, 0.5604, 0.2766]], "relaxed_in": "r²SCAN", "starting_structure": "a guess, made by putting other elements into another crystal's structure, and relaxing or resizing it with learned potentials"}, "ground_state": {"method": "r²SCAN", "program": "our DFT code", "energy_above_hull_meV_per_atom": 1, "magnetic_order": "none"}, "notes_on_the_results": {"notes": ["The remaining notes are on the crystal's structure and ground state.", "Without spin–orbit coupling, a wide gap in r²SCAN of an oxide of Bi is typically within about 10% of the measured edge of absorption."]}, "run_times": {"this_property": ["Our DFT code, r²SCAN single point with Bader charges (28 atoms, 108 k-points): 16 s on 16 vCPUs (Intel Xeon)."]}}